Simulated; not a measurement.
{"formula": "GeNb3O6", "space_group": "P6_3/mcm", "property": "plasma frequency and Fermi velocity", "method": {"name": "r²SCAN", "program": "The DFT code and BoltzTraP2 26.3.1", "known_error": "In our tests on 28 metals, its plasma frequencies missed the measured ones by 13% in the median and were mostly too high, most of all in the magnets Fe and FeSn, at 1.7 and 2.6 times the measured."}, "notes": ["BoltzTraP2 interpolated the bands from 185 irreducible k-points. The sums over the Fermi surface are at 300 K, without spin–orbit coupling. The plasma frequency is Drude's, unscreened. All electrons are taken to have one mean free path λ, which isn't calculated. Correlations that make electrons heavier are left out."], "values": {"plasma_frequency_eV": 2.1, "rms_fermi_velocity_1e5_m_per_s": 2.92, "resistivity_times_mean_free_path_1e-16_ohm_m2": 36.8, "lowest_plasma_frequency_eV": 0.33, "highest_plasma_frequency_eV": 2.56, "resistivity_times_mean_free_path_along_best_axis_1e-16_ohm_m2": 24.9, "resistivity_times_mean_free_path_along_worst_axis_1e-16_ohm_m2": 825}, "structure": {"cell": {"a": 5.083, "c": 11.855}, "sites": [["Ge", "2b", 0, 0, 0], ["Nb", "2a", 0, 0, 0.25], ["Nb", "4c", "1/3", "2/3", 0.25], ["O", "12k", 0.3281, 0, 0.1448]], "relaxed_in": "r²SCAN", "starting_structure": "a guess, made by putting other elements into a known structure and scaling its cell"}, "ground_state": {"method": "r²SCAN", "program": "dft", "energy_above_hull_meV_per_atom": 294, "magnetic_order": "none"}, "notes_on_the_results": {"notes": ["The plasma frequency is 2.56 eV in the ab plane and 0.33 along c, with a root mean square of 2.10.", "The resistivity times λ is 24.9 × 10⁻¹⁶ Ω m² in the ab plane and 825 along c, with a harmonic mean of 36.8."]}, "run_times": {"this_property": ["r²SCAN single point with band energies, 5 runs (20 atoms, 256 k-points): from 9 s (bands at 36 k-points) to 32 s (bands at 320 k-points) on 16 vCPUs (AMD EPYC), summing to 84 s.", "BoltzTraP2, band interpolation and Boltzmann transport, 3 runs (20 atoms, 6 bands): from 3 s (185 irreducible k-points) to 4 s (84 irreducible k-points) on 4 vCPUs (AMD EPYC), summing to 11 s.", "Together these used 23 vCPU-minutes."]}}